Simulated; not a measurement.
{"formula": "La3YNi4", "space_group": "Pmm2", "property": "Bader charges", "method": {"name": "r²SCAN, with Bader's analysis of the density", "program": "our DFT code", "known_error": "In our tests on over 100 crystals, our DFT code's and VASP's mean charges of an element differed by 0.01 e in the median, and by about 0.3 e at most, in perchlorates, where our DFT code's match a calculation with all the electrons."}, "notes": ["Sites are numbered by element in the order of the structure's list, and are given only where an element's atoms differ by 0.05 e or more.", "A Bader charge is not an oxidation state: in a salt it's usually smaller, and in an alloy it also counts how the atoms share the space.", "Our own script averages the atoms' charges, and gives any maximum of the density on a bond between two like atoms of a non-metal or metalloid to those atoms.", "Electrons between the atoms, as in an electride, count as an atom's unless the density has a maximum there."], "structure": {"cell": {"a": 3.802, "b": 4.335, "c": 10.688}, "sites": [["La", "1a", 0, 0, 0], ["La", "1b", 0, 0.5, 0.2759], ["La", "1c", 0.5, 0, 0.5206], ["Y", "1d", 0.5, 0.5, 0.7842], ["Ni", "1a", 0, 0, 0.7254], ["Ni", "1b", 0, 0.5, 0.5859], ["Ni", "1c", 0.5, 0, 0.2136], ["Ni", "1d", 0.5, 0.5, 0.0666]], "relaxed_in": "r²SCAN", "starting_structure": "a guess, made by putting other elements into another crystal's structure, and relaxing or resizing it with learned potentials"}, "values": {"mean_charges_e": {"La": 1.12, "Y": 1.49, "Ni": -1.21}, "charges_of_unlike_sites_e": {"Ni1": -1.33, "Ni2": -1.22, "Ni3": -1.12, "Ni4": -1.18}, "mean_basin_volumes_Å3": {"La": 24.0, "Y": 17.2, "Ni": 21.7}}, "ground_state": {"method": "r²SCAN", "program": "our DFT code", "energy_above_hull_meV_per_atom": 8, "magnetic_order": "none"}, "run_times": {"this_property": ["Our DFT code, r²SCAN single point with Bader charges (8 atoms, 528 k-points): 77 s on 4 vCPUs (AMD EPYC)."]}}